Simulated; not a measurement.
{"property": "the segregation of a surface solute to a step, and its effect on the step's energy", "crystal": "bcc Mo", "terrace": "(110)", "step": "the step along [1-11]", "guest": "Au", "series": ["Solutes at the step along [1-11] on Mo(110), by the guest", "Au as a solute at steps, by the surface and its step"], "method": "Plane-wave PAW DFT in VASP 6.6.1, in r²SCAN+rVV10, PBEsol and RPBE, with the datasets Mo_pv and Au (made for PBE), a cutoff of 400 eV and 0.3 eV of first-order Methfessel–Paxton smearing, from which the energies are extrapolated to none. In rVV10, b is 11.95. PBEsol relaxed the atoms, keeping their symmetry, until no force passed 0.018 eV/Å, with rough real-space projectors and 8 k-points in the whole zone. Each method's energy is a single point on that structure, stretched to the method's own bulk lattice, on 18 k-points in PBEsol and as dense a mesh in the others. The runs have no spin. There is no spin–orbit, zero-point or thermal term. No reconstruction was tried, though some real faces and edges have one. The slab is a (5 4 -1) vicinal face of 69 atoms, about 5 layers thick with its lowest 33 atoms held, whose terraces are 11.5 Å wide. It has one guest in each 8.1 Å along the steps. All sites share that cell and k-mesh, and the single points have a dipole correction.", "definitions": "The guest took the place of one Mo atom in the top layer: in the terrace's middle, in the step's edge, or in its foot, which is the lower terrace's first bare row. It was also added against the step, where the next row would begin, and in each sort of hollow in the terrace's middle. Those slabs have one more Mo atom, which is counted at the bulk metal's energy, as if it came from a kink. Deeper sites, kinks and pairs of guests weren't tried, and any of them may lie lower. The binding is the lowest energy in the terrace's middle less the lowest at the step, so a positive one means that the guest gathers at steps. The ratio of occupancies is the Boltzmann factor of that alone, for dilute guests in equilibrium. The change in the step's energy is for moving one guest from the terraces to each 8.1 Å of step. Distances are PBEsol's, with the edge and the terrace's plane taken at the unrelaxed sites, and neighbours' coordinates are along the step, across it towards the lower terrace, and up from the terrace. A change in the work function is from the clean slab's, is converged only to about 0.04 eV, and is left out where a run's density hadn't settled enough for that.", "known_errors": "This method missed our check against 30 observations of whether a guest gathers at steps, which asked it to beat always guessing steps. The sign of r²SCAN+rVV10's binding was right in 27 of the 29 that it was run on, and PBEsol's and RPBE's in 28 of 30, exactly as many as by that guess. Every wrong sign was that of a binding within about 0.06 eV of zero, and r²SCAN+rVV10's for Fe in Pt compared unlike magnetic states. The test is weak: only two of the observed guests stay on terraces, several were seen as rows and not as single atoms, and it doesn't test the binding's size. Those counts are for our usual k-mesh. On a denser one, r²SCAN+rVV10's binding of S on Cu(100) goes from just under zero to 0.02 eV, which makes that sign wrong too. The cell's size is the largest numerical error that we found. In PBEsol tests of guests on Cu, Mo and Ru, terraces about 1.5 times as wide moved the binding by 0.01 to 0.12 eV, which is 5 to 40% of those over 0.1 eV. From five to seven layers, that of Cu in Mo ranged from 0.30 to 0.35 eV. From five to eight, that of In in Cu fell from 0.13 to 0.09 eV, though on a denser k-mesh only from 0.11 to 0.10. Denser meshes moved four guests' bindings by at most 0.02 eV (17%), but that of S on a thinner slab of Cu(100) from 0.03 to 0.06 eV. For 40 guests on Cu and Ag that we chose for their sensitivity to the mesh, one 1.4 times as dense each way as our usual one moved the bindings by a median of 0.03 eV and by at most 0.05 eV, and those over 0.1 eV by 4 to 30%. On Al, a mesh 1.7 times as dense each way as our usual one moved them by up to 0.05 eV, which took that of Ag from 0.25 to 0.20 eV (20%). Relaxing in each method moved those of In and O on Cu, which have no spin, by under 0.01 eV (5%). In r²SCAN+rVV10 it lowered that of Mo in Cu, whose moment differs between methods, by 0.03 eV (19%). Randomly moved starts found no lower site in four cases.", "binding_to_the_step_eV": {"r²SCAN+rVV10": 0.31, "PBEsol": 0.28, "RPBE": 0.26}, "agreement": "The methods agree on its sign, and their range is 20% of their mean.", "energies_relative_to_that_in_the_terrace_eV": {"in the edge": {"r²SCAN+rVV10": -0.31, "PBEsol": -0.28, "RPBE": -0.31}, "in the foot": {"r²SCAN+rVV10": 0.76, "PBEsol": 0.69, "RPBE": 0.72}, "added against the step": {"r²SCAN+rVV10": -0.26, "PBEsol": -0.22, "RPBE": -0.35}, "added on the terrace": {"r²SCAN+rVV10": 0.15, "PBEsol": 0.24, "RPBE": -0.1}}, "lowest_at_the_step": {"r²SCAN+rVV10": "in the edge", "PBEsol": "in the edge", "RPBE": "added against the step, or in the edge, within 0.05 eV"}, "check_of_the_k_mesh": "On the relaxations' mesh, which is about 1.5 times as coarse each way, PBEsol's binding changes by +47 meV (17%), and its energies relative to the terrace by up to 47 meV. The values' own mesh usually errs by much less.", "log10_of_the_ratio_of_the_best_step_site's_occupancy_to_the_best_terrace_site's": {"25 °C": {"r²SCAN+rVV10": 5.3, "PBEsol": 4.7, "RPBE": 4.4}, "200 °C": {"r²SCAN+rVV10": 3.3, "PBEsol": 3.0, "RPBE": 2.7}, "400 °C": {"r²SCAN+rVV10": 2.4, "PBEsol": 2.1, "RPBE": 1.9}}, "change_in_the_step's_energy_at_this_coverage_meV_per_ang": {"r²SCAN+rVV10": -38, "PBEsol": -34, "RPBE": -31}, "clean_step_energy_from_thicker_slabs_meV_per_ang": {"r²SCAN+rVV10": 179, "PBEsol": 168, "RPBE": 142}, "sites": [{"site": 1, "place": "in the terrace", "nearest_atoms": "6 Mo of the terrace at 2.81 to 3.10 Å and 4 Mo beneath the surface at 2.85 to 3.23 Å", "above_the_terrace's_plane_ang": 0.15, "energy_relative_to_that_in_the_terrace_eV": {"r²SCAN+rVV10": 0.0, "PBEsol": 0.0, "RPBE": 0.0}, "neighbours_from_the_guest_ang": ["Mo -0.94 -2.63 -0.24", "Mo -2.80 -0.06 -0.22", "Mo 1.02 2.61 -0.26", "Mo 2.81 0.08 -0.22", "Mo 0.90 -1.27 -2.39", "Mo -0.90 1.28 -2.39", "Mo -1.75 2.48 -0.28", "Mo 1.80 -2.52 -0.25", "Mo -1.81 -1.27 -2.35", "Mo 1.81 1.28 -2.35"]}, {"site": 2, "place": "in the edge", "nearest_atoms": "2 Mo beneath the surface at 2.74 to 3.17 Å, 2 Mo of the edge at 2.76 to 2.86 Å, 2 Mo of the terrace at 2.80 to 3.05 Å and 2 Mo of the foot at 2.81 to 3.09 Å", "beyond_the_edge_ang": -0.04, "above_the_edge_ang": 0.02, "energy_relative_to_that_in_the_terrace_eV": {"r²SCAN+rVV10": -0.31, "PBEsol": -0.28, "RPBE": -0.31}, "neighbours_from_the_guest_ang": ["Mo 0.82 -1.25 -2.29", "Mo 2.75 -0.02 -0.19", "Mo -1.02 -2.60 -0.13", "Mo -0.99 1.38 -2.23", "Mo -2.85 -0.07 -0.19", "Mo 1.73 -2.50 -0.16", "Mo 1.73 1.31 -2.20", "Mo -1.89 -1.21 -2.23"]}, {"site": 3, "place": "in the foot", "nearest_atoms": "2 Mo of the terrace at 2.67 to 2.82 Å, 2 Mo of the edge at 2.70 to 2.84 Å, 2 Mo of the foot at 2.72 to 2.89 Å and 2 Mo beneath the surface at 2.95 to 2.99 Å", "beyond_the_edge_ang": 1.62, "above_the_edge_ang": -1.71, "energy_relative_to_that_in_the_terrace_eV": {"r²SCAN+rVV10": 0.76, "PBEsol": 0.69, "RPBE": 0.72}, "change_in_the_work_function_eV": {"PBEsol": 0.04}, "neighbours_from_the_guest_ang": ["Mo 1.17 2.33 -0.61", "Mo 1.17 -1.85 1.59", "Mo -2.65 -0.33 -0.52", "Mo -1.63 2.23 -0.58", "Mo -1.68 -1.72 1.51", "Mo 2.83 -0.32 -0.47", "Mo -0.77 0.94 -2.69", "Mo -0.77 -2.85 -0.52", "Mo 1.01 -1.58 -2.70", "Mo 1.93 0.95 -2.69"]}, {"site": 4, "place": "added against the step", "nearest_atoms": "2 Mo of the foot at 2.64 to 2.97 Å, 2 Mo of the terrace at 2.77 to 3.13 Å and 2 Mo of the edge at 2.78 to 3.08 Å", "beyond_the_edge_ang": 2.47, "above_the_edge_ang": -0.09, "energy_relative_to_that_in_the_terrace_eV": {"r²SCAN+rVV10": -0.26, "PBEsol": -0.22, "RPBE": -0.35}, "neighbours_from_the_guest_ang": ["Mo 0.93 -1.19 -2.17", "Mo -0.92 1.42 -2.20", "Mo -0.96 -2.61 -0.05", "Mo -1.82 -1.14 -2.05", "Mo 1.78 -2.51 -0.09", "Mo 1.79 1.36 -2.17"]}, {"site": 5, "place": "added on the terrace", "nearest_atoms": "3 Mo of the terrace at 2.65 to 2.83 Å", "above_the_terrace's_plane_ang": 1.99, "energy_relative_to_that_in_the_terrace_eV": {"r²SCAN+rVV10": 0.15, "PBEsol": 0.24, "RPBE": -0.1}, "neighbours_from_the_guest_ang": ["Mo -1.17 1.15 -2.09", "Mo 0.74 -1.50 -2.08", "Mo 1.60 1.13 -2.04", "Mo -1.98 -1.44 -2.03"]}], "clean_slab_in_PBEsol": {"work_function_eV": 4.45, "atom_of_the_terrace": {"neighbours_within_3.3_ang": 10, "filled_d_states'_centre_relative_to_the_Fermi_level_eV": -2.32}, "atom_of_the_foot": {"neighbours_within_3.3_ang": 12, "filled_d_states'_centre_relative_to_the_Fermi_level_eV": -2.53}, "atom_of_the_edge": {"neighbours_within_3.3_ang": 8, "filled_d_states'_centre_relative_to_the_Fermi_level_eV": -2.2}}, "bulk_lattices_ang": {"r²SCAN+rVV10": {"a": 3.149}, "PBEsol": {"a": 3.128}, "RPBE": {"a": 3.174}}, "doubts": ["Some of these results are doubtful; see the notes after them."], "notes_on_the_results": {"doubts": ["The single points leave forces of up to 0.40 eV/Å in RPBE, so relaxing further in that method would change the energy more than usual."]}, "run_times": ["r²SCAN+rVV10 fit of a bulk lattice, in VASP (1 atoms): 108 s on 16 vCPUs (AMD EPYC).", "PBEsol fit of a bulk lattice, in VASP (1 atoms): 34 s on 16 vCPUs (AMD EPYC).", "RPBE fit of a bulk lattice, in VASP (1 atoms): 27 s on 16 vCPUs (Intel Xeon).", "PBEsol relaxation of a slab, in VASP (23 atoms): 602 s on 16 vCPUs (AMD EPYC).", "PBEsol relaxation of a slab, in VASP, 5 runs (69 to 70 atoms): 885 to 1,750 s each on 32 vCPUs (AMD EPYC, Intel Xeon).", "PBEsol single point of a slab, in VASP, 7 runs (69 to 70 atoms): 595 to 1,593 s each on 32 vCPUs (AMD EPYC).", "r²SCAN+rVV10 single point of a slab, in VASP, 5 runs (69 to 70 atoms): 1,430 to 2,110 s each on 32 vCPUs (AMD EPYC, Intel Xeon).", "RPBE single point of a slab, in VASP, 5 runs (69 to 70 atoms): 1,039 to 1,437 s each on 32 vCPUs (AMD EPYC, Intel Xeon)."]}